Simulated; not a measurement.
{"formula": "Rb2Cu2VTe4", "space_group": "C222", "property": "magnetic ground state among collinear orders", "method": {"name": "r²SCAN+rVV10", "program": "dft", "known_error": "On metals of V to Ni other than oxides and halides in our tests, it told rightly whether a magnet has a net moment or is an antiferromagnet in 82 of 96, made strong magnets' net moments 14% too large on average, and gave moments to 13 of 22 that have no magnetic order. Its competing phases and elements may have used any of our builds. Put on one zero, their energies agreed within 0.13 meV per atom in nine of ten, but about one magnetic run in fifty ended in another state."}, "notes": ["The moments are spins alone, and a site's is that within a sphere whose radius is about 0.4 of its atom's shortest bond.", "A label such as Cu1 counts that element's sites, in the structure's order.", "The values with spin–orbit coupling rest on a further run, with no atom moved and the spins started along c. All the others leave it out.", "The polarisation is averaged over about 0.1 eV.", "r²SCAN+rVV10 can give a metal moments that are too large, or that the real one lacks, and can choose the wrong order."], "caution": "Some of these results are doubtful; see the notes after them.", "values": {"magnetic_order": "ferromagnetic", "kind_of_order_is_decided_in_this_method": false, "net_moment_μB_per_formula_unit": 1.0, "magnetisation_T": 0.043, "site_moments_μB": {"Cu1": -0.06, "Cu2": -0.06, "V": 1.43, "Te": -0.06}, "spin_polarisation_at_fermi_level_percent": 100, "whole_band_gap_of_the_insulating_spin_eV": 1.24, "with_spin_orbit": {"sizes_of_spin_moments_μB": {"V": 1.44}, "net_spin_moment_μB_per_formula_unit": 1.02}, "without_it_on_the_same_k_points": {"sizes_of_spin_moments_μB": {"V": 1.43}, "net_spin_moment_μB_per_formula_unit": 1.0}, "list_of_orders": [{"order": "parallel spins", "energy_meV_per_magnetic_atom": 0}, {"order": "spins opposed in none of the V–V pairs at 6.12 Å and half at 7.78 Å", "energy_meV_per_magnetic_atom": 3.0}, {"order": "spins opposed in none of the V–V pairs at 6.12 Å and all at 7.78 Å", "energy_meV_per_magnetic_atom": 5.9}, {"order": "spins opposed in half of the V–V pairs at 6.12 Å and none at 7.78 Å", "energy_meV_per_magnetic_atom": 39}, {"order": "spins opposed in all of the V–V pairs at 6.12 Å and half at 7.78 Å", "energy_meV_per_magnetic_atom": 55}]}, "structure": {"cell": {"a": 6.123, "b": 14.312, "c": 6.124}, "sites": [["Rb", "4k", 0.25, 0.25, 0.252], ["Cu", "2a", 0, 0, 0], ["Cu", "2c", 0.5, 0, 0.5], ["V", "2b", 0, 0.5, 0], ["Te", "8l", 0.2481, 0.3998, 0.7524]], "relaxed_in": "r²SCAN+rVV10", "starting_structure": "a guess, made by putting other elements into another crystal's structure, and relaxing or resizing it with learned potentials"}, "ground_state": {"method": "r²SCAN+rVV10", "program": "dft", "energy_above_hull_meV_per_atom": 0}, "notes_on_the_results": {"notes": ["By their coarse meshes of k-points, the list's energies can be several meV off.", "The magnetic order is undecided, since the lowest states are too close to rank with confidence. One of them has opposed spins and no net moment, and the values are for another.", "This is the lowest state found from eight collinear starts. The list's distances and energies, per V, are from rougher runs with fewer k-points, on the structure relaxed from parallel spins. With the full k-points, and relaxed only where that promised a gain, the best other state of short period (spins opposed in none of the pairs at 6.12 Å and all at 7.78 Å) lies 5.4 meV per V higher. An order that turns over less often, as with two layers up and two down, or unevenly, as with one spin in four, lies closer to parallel spins, at +3.0 meV per V with the full k-points, but isn't counted as the best other state. The list leaves out further states, from +50 up.", "It is a half-metal, with its gap in the minority spin."]}}